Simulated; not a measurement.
{"formula": "Ni14ZnIn", "space_group": "Amm2", "property": "magnetic ground state among collinear orders", "method": {"name": "r²SCAN", "program": "dft", "known_error": "On metals of V to Ni other than oxides and halides in our tests, it told rightly whether a magnet has a net moment or is an antiferromagnet in 82 of 96, made strong magnets' net moments 14% too large on average, and gave moments to 13 of 22 that have no magnetic order. Its competing phases and elements may have used any of our builds. Put on one zero, their energies agreed within 0.13 meV per atom in nine of ten, but about one magnetic run in fifty ended in another state."}, "notes": ["The moments are spins alone, and a site's is that within a sphere whose radius is about 0.4 of its atom's shortest bond.", "A label such as Ni1 counts that element's sites, in the structure's order.", "Moments that are too large can reverse the polarisation's sign, as they do in iron.", "In our tests r²SCAN made most magnetic metals' net moments too large, a few by over half. A weak moment can be several times too large, and even a large one may not be real."], "caution": "Some of these results are doubtful; see the notes after them.", "structure": {"cell": {"a": 8.206, "b": 5.076, "c": 8.635}, "sites": [["Ni", "2a", 0, 0, 0.0002], ["Ni", "2a", 0, 0, 0.5001], ["Ni", "4c", 0.2475, 0, 0.1669], ["Ni", "4c", 0.241, 0, 0.6651], ["Ni", "4d", 0, 0.2511, 0.7483], ["Ni", "4e", 0.5, 0.2507, 0.0878], ["Ni", "8f", 0.2392, 0.2544, 0.9192], ["Zn", "2b", 0.5, 0, 0.34], ["In", "2b", 0.5, 0, 0.8388]], "relaxed_in": "r²SCAN", "starting_structure": "a guess, made by putting other elements into a known structure and scaling its cell"}, "values": {"magnetic_order": "ferromagnetic", "kind_of_order_is_decided_in_this_method": true, "net_moment_μB_per_formula_unit": 8.64, "magnetisation_T": 0.56, "site_moments_μB": {"Ni1": 0.81, "Ni2": 0.8, "Ni3": 0.77, "Ni4": 0.74, "Ni5": 0.81, "Ni6": 0.36, "Ni7": 0.65}, "spin_polarisation_at_fermi_level_percent": -71, "list_of_orders": [{"order": "parallel spins", "energy_meV_per_magnetic_atom": 0}, {"order": "spins opposed in all of the Ni3–Ni3 pairs at 4.14 Å (0.7 μB on only 6/7 of the Ni)", "energy_meV_per_magnetic_atom": 4.4}, {"order": "no moments", "energy_meV_per_magnetic_atom": 88}]}, "ground_state": {"method": "r²SCAN", "program": "dft", "energy_above_hull_meV_per_atom": 91}, "notes_on_the_results": {"notes": ["By their coarse meshes of k-points, the list's energies can be several meV off.", "The polarisation is averaged over about 0.1 eV, and is negative since it favours the minority spin.", "This is the lowest state found from 14 collinear starts. The list's distances and energies, per magnetic atom, are from rougher runs with fewer k-points, on the structure relaxed from parallel spins. With the two compared states relaxed and with the full k-points, the best other state lies 4.8 meV per magnetic atom higher. The atoms that count as magnetic here are 6/7 of the Ni."]}}